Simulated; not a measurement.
{"material": "Pm-3m CuAu₃(100) on P4₂/nmc ZrO₂(001)", "family": "metals on semiconductors and insulators", "design": {"substrate": "ZrO2 P4_2/nmc", "film": "CuAu3", "fit": 1}, "method": "One abrupt interface between two stoichiometric slabs in vacuum, at 0 K, with the film strained to the substrate. Indices are on the axes of each space group's standard setting. Each crystal was relaxed beforehand in r²SCAN+rVV10 in VASP. The learned potential PET-MAD ranked its faces and endings, and with D3 chose the arrangement, and but for magnetic metals and some other magnets set the film's thinning and inner displacements and each slab's far face, which DFT holds as they are. r²SCAN+rVV10 in our DFT code (PAW, 480 eV, dipole correction) relaxed up to 6 Å on each side of the interface, and the same atoms of each slab alone, for up to three pairs of endings. The values are those of the pair with the highest work of separation less the cost of its two cuts, which is the potential's less what the bare slabs gain in DFT. Band edges are those of the unstrained bulk crystals in HSE06, plus any spin–orbit shift from r²SCAN in VASP, lined up by the atoms' potentials in each slab's middle, and followed to the interface along any field there.", "check_against_measurements": {"summary": "The barriers were compared with published measurements on 249 pairs, whatever face was measured and with a pair's two barriers related by its measured gap, and were 0.45 eV off for electrons and 0.53 for holes (root mean square), with the largest misses on wide gaps. Their differences between two substrates under one metal beat predicting none, though for electrons only narrowly without the gaps of over 5 eV, but those between two metals on one substrate didn't: they were 0.44 eV off against 0.38, though 70% of those measured at 0.2 eV or more had the right sign. The works were compared with those of 62 pairs, mostly from liquid drops on ceramics or glass and then raised by 28% (the median by which the solid metals' calculated surface energies exceed their liquids' measured surface tensions), and were 0.76 J/m² too high on average, most of all on nitrides, SiC and diamond, and their differences were worse than predicting none (1.04 against 0.54 J/m²). The dipole is unchecked. Where two metals' barriers were calculated to differ by 0.65 eV or more, the measured difference was typically a third of that, so a ranking of metals is the calculation's, and may not hold in real contacts. The 25 electron barriers that were calculated at 0.6 eV or less, with 1.5 eV or more for holes, were 0.5 eV too low on average. About a fifth of the library was added after this comparison: most of its magnets, ordered alloys and semimetals, every crystal of over 24 atoms, and those with Pr, Nd or a noble gas. Eleven electron barriers with those metals, seven of them Cr's, were then 0.77 eV off, or 0.43 without Cr on BN, which was 2.2 eV too low. Three more were stopped unfinished.", "properties": {"electron barrier": {"bar": "missed, with an error in a change of substrate of 0.63 eV, against a bar of 0.40 and 1.31 for predicting no change", "least_change_taken_as_resolved": "0.65 eV"}, "hole barrier": {"bar": "missed, with an error in a change of substrate of 0.80 eV, against a bar of 0.40 and 1.71 for predicting no change", "least_change_taken_as_resolved": "0.8 eV"}}, "failed": {"a barrier's change between two metals on one substrate": "an error of 0.44 eV, against a bar of 0.40 and 0.38 for predicting no change", "work of separation": "an error in a change of 1.04 J/m², against a bar of 0.45 and 0.54 for predicting no change"}}, "known_limit": "Against measurements of liquid metals on crystals with a gap, this method's works of separation did worse than predicting no change. They are those of ideal, clean faces, and can be many times the measured ones, above all on diamond, SiC and nitrides.", "warnings": ["Nothing tests how far the two crystals would react in time, or whether this interface could be grown. Other faces, endings or oxygen contents can give very different values."], "substrate": {"formula": "ZrO2", "space_group": "P4_2/nmc", "lattice_lengths_A": [3.596, 3.596, 5.201], "face": "(001)", "cells_in_the_ending": 1, "outer_planes_before_relaxing": "O, Zr at 1.0 Å, O at 2.1 Å, O at 2.6 Å", "on_the_relaxed_bare_face": "each element's outermost atom lies at a depth of 0.0 Å for O and 0.9 Å for Zr", "hse06_gap_eV": 5.69, "r2scan_rvv10_gap_without_spin_orbit_coupling_eV": 4.58, "spin_orbit_coupling_included": true, "bare_ionisation_energy_eV": 8.9, "bare_electron_affinity_eV": 3.21}, "film": {"formula": "CuAu3", "space_group": "Pm-3m", "lattice_lengths_A": [3.999, 3.999, 3.999], "face": "(100)", "cells_in_the_ending": 1, "outer_planes_before_relaxing": "CuAu, Au₂ at 2.0 Å", "on_the_relaxed_bare_face": "each element's outermost atom lies at a depth of 0.0 Å for Au and 0.2 Å for Cu", "note": "The lattice lengths are the unstrained crystal's, and the bare levels the strained film's.", "bare_work_function_eV": 5.02}, "fit": "4 cells of CuAu₃(100) on 5 of ZrO₂(001), with [001] along [120], in 64.7 Å² and 153 atoms; the film is strained by +0.5% and +0.5% in the plane and −0.6% along its normal", "values": {"electron_barrier_eV": 1.42, "hole_barrier_eV": 4.27, "work_of_separation_J_per_m2": 0.92, "shortest_distance_across_A": 1.98, "interface_dipole_eV": 0.4}, "standard_errors": {}, "definitions": {"electron_barrier_eV": "The substrate's conduction edge less the Fermi level.", "hole_barrier_eV": "The Fermi level less the substrate's valence edge.", "work_of_separation_J_per_m2": "The energy to part the interface into two relaxed slabs, with the film still strained.", "shortest_distance_across_A": "The shortest distance between an atom of the substrate and one of the film.", "interface_dipole_eV": "How far joining raises the film's levels against the substrate's, from where a common vacuum level puts them."}, "search": ["the learned potential PET-MAD, with D3's dispersion, relaxed 32 placings of 2 pairs of endings, and has a work of separation of 1.11 J/m² for this one", "ZrO₂ ends, before relaxing and in one cell of its face, in O, Zr at 1.0 Å, O at 2.1 Å, O at 2.6 Å", "CuAu₃ ends, before relaxing and in one cell of its face, in CuAu, Au₂ at 2.0 Å"], "other_endings": ["in the same DFT with CuAu₃ ending in Au₂, CuAu at 2.0 Å, which ranks 0.32 J/m² behind: electron barrier 1.47 eV, hole barrier 4.22 eV, dipole +0.44 eV and work of separation 0.60 J/m², with a bare work function of 5.12 eV for CuAu₃ and Au–O nearest across (its joined cell's furthest atom, of O, moved 0.18 Å)"], "bonding": "shortest distance across 1.98 Å (Cu–O, the film's atom first); contacts within 1.17 times their covalent radii and 0.7 Å of both atoms' shortest: Cu–O 3.1 per nm² at 1.98–2.05 Å, Au–O 4.6 per nm² at 2.26–2.34 Å, Au–Zr 4.6 per nm² at 2.93–3.36 Å, Cu–Zr 3.1 per nm² at 3.17–3.45 Å", "structure": {"cell_A": [[3.596, 7.192, 0.0], [-7.192, 3.596, 0.0], [0.0, 0.0, 43.2]], "symbols": "O Zr O O Zr O O Zr O O Zr O O Zr O O Zr O O Zr O O Zr O O Zr O O Zr O O Zr O O Zr O O Zr O O Zr O O Zr O O Zr O O Zr O O Zr O O Zr O O Zr O O Zr O O Zr O O Zr O O Zr O O Zr O O Zr O O Zr O O Zr O O Zr O O Zr O O Zr O O Zr O O Zr O O Zr O O Zr O Au Au Cu Au Au Au Cu Au Au Au Cu Au Au Au Cu Au Au Au Cu Au Au Au Cu Au Au Au Cu Au Au Au Cu Au Au Au Cu Au Au Au Cu Au Au Au Cu Au Au Au Cu Au", "substrate_atoms": 105, "positions_from_the_learned_potential_A": [[-1.82, 3.6, 6.92], [-1.81, 5.4, 7.87], [-3.61, 5.4, 8.8], [-1.81, 3.6, 9.54], [-3.61, 3.6, 10.51], [-3.6, 5.4, 11.51], [-1.8, 3.6, 12.12], [-1.8, 5.39, 13.13], [-3.6, 5.39, 14.17], [-1.8, 3.6, 14.68], [-3.6, 3.6, 15.73], [-3.6, 5.39, 16.77], [-1.8, 3.6, 17.29], [-1.8, 5.39, 18.33], [-3.59, 5.42, 19.37], [-1.8, 3.64, 19.93], [-3.57, 3.62, 20.91], [-3.78, 5.41, 21.94], [-1.99, 3.61, 22.6], [-1.88, 5.4, 23.51], [-3.67, 5.47, 24.5], [-1.82, 7.2, 6.92], [-1.81, 9.0, 7.87], [-3.61, 9.0, 8.8], [-1.81, 7.2, 9.54], [-3.61, 7.19, 10.51], [-3.6, 8.99, 11.51], [-1.8, 7.19, 12.12], [-1.8, 8.99, 13.13], [-3.6, 8.99, 14.17], [-1.8, 7.19, 14.68], [-3.6, 7.19, 15.73], [-3.6, 8.99, 16.77], [-1.8, 7.19, 17.29], [-1.8, 8.99, 18.33], [-3.6, 9.03, 19.39], [-1.81, 7.23, 19.94], [-3.6, 7.22, 20.93], [-3.71, 9.01, 21.98], [-1.94, 7.2, 22.61], [-1.92, 8.98, 23.58], [-3.74, 8.65, 24.54], [-5.41, 3.6, 6.92], [-5.41, 5.4, 7.87], [-0.02, 1.81, 8.8], [-5.41, 3.6, 9.54], [3.58, 7.19, 10.51], [-0.01, 1.8, 11.51], [-5.4, 3.6, 12.12], [-5.39, 5.39, 13.13], [0.0, 1.8, 14.17], [-5.39, 3.6, 14.68], [0.0, 0.0, 15.73], [0.0, 1.8, 16.77], [-5.39, 3.6, 17.29], [-5.39, 5.39, 18.33], [0.0, 1.84, 19.37], [-5.41, 3.64, 19.99], [-0.01, 0.02, 20.95], [-0.15, 1.83, 21.94], [-5.65, 3.63, 22.8], [-5.49, 5.48, 23.58], [-0.13, 2.16, 24.47], [1.78, 3.6, 6.92], [1.78, 5.4, 7.87], [-0.02, 5.4, 8.8], [1.78, 3.6, 9.54], [-0.02, 3.6, 10.51], [-0.01, 5.4, 11.51], [1.8, 3.6, 12.12], [1.8, 5.39, 13.13], [0.0, 5.39, 14.17], [-5.39, 7.19, 14.68], [0.0, 3.6, 15.73], [0.0, 5.39, 16.77], [-5.39, 7.19, 17.29], [1.8, 5.39, 18.33], [0.0, 5.44, 19.38], [1.8, 3.64, 19.93], [0.02, 3.61, 20.91], [-0.14, 5.41, 21.95], [1.63, 3.64, 22.6], [1.69, 5.42, 23.58], [-0.12, 5.5, 24.53], [1.78, 7.2, 6.92], [-1.81, 1.8, 7.87], [-3.61, 1.81, 8.8], [1.78, 7.2, 9.54], [-0.02, 7.19, 10.51], [-0.01, 8.99, 11.51], [1.8, 7.19, 12.12], [-1.8, 1.8, 13.13], [-3.6, 1.8, 14.17], [1.8, 7.19, 14.68], [0.0, 7.19, 15.73], [-3.6, 1.8, 16.77], [1.8, 7.19, 17.29], [-1.8, 1.8, 18.33], [-3.6, 1.84, 19.37], [1.78, 7.24, 19.96], [-0.02, 7.22, 20.93], [-0.18, 9.02, 21.94], [1.67, 7.2, 22.63], [-1.88, 1.82, 23.53], [-3.67, 1.84, 24.49], [-2.87, 9.44, 36.28], [-1.98, 6.74, 36.28], [-3.77, 7.65, 34.36], [-1.08, 8.54, 34.32], [-2.88, 9.44, 32.34], [-1.98, 6.74, 32.34], [-3.78, 7.64, 30.35], [-1.09, 8.51, 30.38], [-2.92, 9.43, 28.4], [-1.98, 6.74, 28.29], [-3.79, 7.79, 26.38], [-1.19, 8.61, 26.41], [-4.67, 5.84, 36.28], [-3.77, 3.15, 36.28], [-5.57, 4.05, 34.36], [-2.87, 4.94, 34.32], [-4.67, 5.85, 32.34], [-3.78, 3.15, 32.34], [-5.57, 4.07, 30.36], [-2.86, 4.99, 30.36], [-4.61, 5.88, 28.36], [-3.77, 3.14, 28.48], [-5.6, 4.01, 26.65], [-2.76, 4.7, 26.36], [0.72, 7.64, 36.28], [1.62, 4.95, 36.28], [-0.18, 5.85, 34.36], [2.52, 6.74, 34.32], [0.72, 7.64, 32.34], [1.62, 4.95, 32.34], [-0.18, 5.83, 30.33], [2.51, 6.7, 30.37], [0.7, 7.59, 28.4], [1.63, 4.94, 28.28], [-0.11, 5.9, 26.44], [2.45, 6.99, 26.24], [-1.08, 4.05, 36.28], [-0.18, 1.35, 36.28], [-1.98, 2.25, 34.36], [0.72, 3.15, 34.32], [-1.08, 4.05, 32.34], [-0.18, 1.35, 32.34], [-1.97, 2.25, 30.36], [0.72, 3.18, 30.36], [-1.03, 4.06, 28.34], [-0.16, 1.35, 28.44], [-1.99, 2.2, 26.68], [0.95, 3.04, 26.31]], "relaxed_positions_A": [[-1.82, 3.6, 6.92], [-1.81, 5.4, 7.87], [-3.61, 5.4, 8.8], [-1.81, 3.6, 9.54], [-3.61, 3.6, 10.51], [-3.6, 5.4, 11.51], [-1.8, 3.6, 12.12], [-1.8, 5.39, 13.13], [-3.6, 5.39, 14.17], [-1.8, 3.6, 14.68], [-3.6, 3.6, 15.73], [-3.6, 5.39, 16.77], [-1.8, 3.6, 17.29], [-1.8, 5.39, 18.33], [-3.59, 5.38, 19.34], [-1.8, 3.6, 19.92], [-3.57, 3.61, 20.93], [-3.69, 5.41, 21.92], [-1.9, 3.61, 22.59], [-1.86, 5.4, 23.53], [-3.63, 5.58, 24.47], [-1.82, 7.2, 6.92], [-1.81, 9.0, 7.87], [-3.61, 9.0, 8.8], [-1.81, 7.2, 9.54], [-3.61, 7.19, 10.51], [-3.6, 8.99, 11.51], [-1.8, 7.19, 12.12], [-1.8, 8.99, 13.13], [-3.6, 8.99, 14.17], [-1.8, 7.19, 14.68], [-3.6, 7.19, 15.73], [-3.6, 8.99, 16.77], [-1.8, 7.19, 17.29], [-1.8, 8.99, 18.33], [-3.6, 8.99, 19.35], [-1.81, 7.19, 19.92], [-3.61, 7.23, 20.95], [-3.6, 9.01, 21.94], [-1.84, 7.2, 22.59], [-1.88, 8.98, 23.58], [-3.7, 8.67, 24.5], [-5.41, 3.6, 6.92], [-5.41, 5.4, 7.87], [-0.02, 1.81, 8.8], [-5.41, 3.6, 9.54], [3.58, 7.19, 10.51], [-0.01, 1.8, 11.51], [-5.4, 3.6, 12.12], [-5.39, 5.39, 13.13], [0.0, 1.8, 14.17], [-5.39, 3.6, 14.68], [0.0, 0.0, 15.73], [0.0, 1.8, 16.77], [-5.39, 3.6, 17.29], [-5.39, 5.39, 18.33], [0.0, 1.79, 19.34], [-5.4, 3.6, 19.96], [-0.01, 0.02, 20.95], [-0.05, 1.82, 21.92], [-5.52, 3.63, 22.75], [-5.45, 5.49, 23.56], [-0.07, 2.16, 24.45], [1.78, 3.6, 6.92], [1.78, 5.4, 7.87], [-0.02, 5.4, 8.8], [1.78, 3.6, 9.54], [-0.02, 3.6, 10.51], [-0.01, 5.4, 11.51], [1.8, 3.6, 12.12], [1.8, 5.39, 13.13], [0.0, 5.39, 14.17], [-5.39, 7.19, 14.68], [0.0, 3.6, 15.73], [0.0, 5.39, 16.77], [-5.39, 7.19, 17.29], [1.8, 5.39, 18.33], [0.0, 5.39, 19.35], [1.8, 3.6, 19.91], [0.01, 3.62, 20.93], [-0.06, 5.41, 21.94], [1.73, 3.66, 22.57], [1.71, 5.43, 23.61], [-0.1, 5.49, 24.53], [1.78, 7.2, 6.92], [-1.81, 1.8, 7.87], [-3.61, 1.81, 8.8], [1.78, 7.2, 9.54], [-0.02, 7.19, 10.51], [-0.01, 8.99, 11.51], [1.8, 7.19, 12.12], [-1.8, 1.8, 13.13], [-3.6, 1.8, 14.17], [1.8, 7.19, 14.68], [0.0, 7.19, 15.73], [-3.6, 1.8, 16.77], [1.8, 7.19, 17.29], [-1.8, 1.8, 18.33], [-3.6, 1.8, 19.34], [1.78, 7.2, 19.94], [-0.02, 7.21, 20.94], [-0.08, 9.01, 21.91], [1.76, 7.2, 22.62], [-1.84, 1.8, 23.56], [-3.62, 1.86, 24.45], [-2.9, 9.44, 36.29], [-2.0, 6.74, 36.29], [-3.8, 7.64, 34.37], [-1.1, 8.54, 34.33], [-2.9, 9.44, 32.35], [-2.0, 6.74, 32.35], [-3.79, 7.63, 30.33], [-1.12, 8.48, 30.39], [-2.92, 9.43, 28.41], [-2.01, 6.71, 28.25], [-3.77, 7.79, 26.35], [-1.22, 8.59, 26.41], [-4.7, 5.84, 36.29], [-3.8, 3.14, 36.29], [-5.6, 4.05, 34.37], [-2.9, 4.94, 34.33], [-4.7, 5.84, 32.35], [-3.8, 3.14, 32.35], [-5.58, 4.06, 30.37], [-2.85, 4.99, 30.36], [-4.64, 5.85, 28.4], [-3.79, 3.13, 28.51], [-5.59, 4.0, 26.67], [-2.79, 4.6, 26.33], [0.7, 7.64, 36.29], [1.6, 4.94, 36.29], [-0.2, 5.84, 34.37], [2.49, 6.74, 34.33], [0.7, 7.64, 32.35], [1.59, 4.94, 32.35], [-0.21, 5.8, 30.32], [2.48, 6.68, 30.37], [0.69, 7.57, 28.44], [1.63, 4.93, 28.24], [-0.16, 5.97, 26.44], [2.42, 7.01, 26.19], [-1.1, 4.04, 36.29], [-0.2, 1.35, 36.29], [-2.0, 2.25, 34.37], [0.7, 3.14, 34.33], [-1.1, 4.04, 32.35], [-0.2, 1.35, 32.35], [-1.98, 2.24, 30.36], [0.7, 3.19, 30.36], [-1.04, 4.03, 28.33], [-0.17, 1.33, 28.44], [-2.03, 2.18, 26.7], [1.01, 3.07, 26.29]], "largest_force_eV_per_A": 0.034}, "run_times": ["structure search with the learned potential PET-MAD and D3 (153 atoms): 213 s on 16 vCPUs (AMD EPYC).", "r²SCAN+rVV10 potentials and edges of a bulk crystal in our DFT code (6 atoms): 4 s on 16 vCPUs (AMD EPYC).", "HSE06 band edges of a bulk crystal in our DFT code (6 atoms): 6 s on 16 vCPUs (AMD EPYC).", "r²SCAN+rVV10 relaxation of a slab in our DFT code, 5 runs (48 to 153 atoms): 17 to 598 s each on 16 vCPUs (AMD EPYC, Intel Xeon).", "r²SCAN+rVV10 single point of a slab in our DFT code, 5 runs (48 to 153 atoms): 36 to 417 s each on 16 vCPUs (AMD EPYC, Intel Xeon)."]}